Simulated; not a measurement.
{"material": "amorphous Si₉₄Sc₆ oxynitride with 27% N", "family": "silicate, aluminate and oxynitride glasses", "design": {"Al": 0, "Mg": 0, "Sr": 0, "La": 0, "Y": 0, "Sc": 6, "Ta": 0, "Ti": 0, "nitrogen": 27}, "nominal_atomic_percent": {"Si": 34.36, "Sc": 2.19, "O": 46.32, "N": 17.13}, "method": "One small cell of this glass, which a learned potential quenched from the melt. r²SCAN in the DFT code relaxed the atoms without spin, in a cell whose volume the potential had set, and HSE06 was run on the result. A gap lies between a cell's highest filled and lowest empty levels at Γ, so tail and defect states count. The formation energy is from the elements' crystals and O₂ and N₂ molecules, with no correction. The quench is many orders of magnitude faster than any real melt's, and the glass has no hydrogen or pores, so a deposited film may be denser or lighter. This composition may crystallise, unmix or lose nitrogen when it is really melted.", "check_against_measurements": "None of these values has been checked against measurements.", "atoms_in_the_cell": {"N": 14, "O": 38, "Sc": 2, "Si": 28}, "shows_crystalline_order": false, "formation_energy_ev_per_atom": -2.36, "r2scan_gap_ev": 2.167, "hse06_gap_ev": 3.37, "relaxation": {"converged": true, "steps": 7, "energy_change_ev": -0.125, "largest_force_left_ev_per_angstrom": 0.026}, "structure_from_the_learned_potential": {"cubic_cell_side_angstrom": 10.278, "positions_angstrom": {"N": [[7.019, 6.402, 0.754], [9.375, 7.469, 9.69], [3.606, 7.182, 4.23], [3.574, 7.616, 7.852], [8.262, 6.947, 5.03], [1.013, 8.884, 8.381], [0.288, 9.61, 0.822], [6.219, 1.633, 8.936], [3.466, 9.973, 7.092], [5.83, 8.283, 6.009], [1.236, 8.153, 3.019], [8.83, 8.706, 7.084], [5.305, 9.653, 3.666], [3.067, 10.1, 2.193]], "O": [[0.312, 3.212, 8.422], [7.804, 10.036, 10.166], [5.408, 3.062, 6.629], [9.863, 6.145, 7.294], [7.419, 4.491, 3.272], [6.705, 4.276, 9.248], [4.886, 5.981, 9.364], [1.088, 0.873, 2.995], [1.196, 4.354, 6.297], [1.607, 7.308, 0.463], [0.976, 6.27, 4.813], [5.404, 0.142, 0.821], [8.576, 2.653, 9.897], [9.568, 0.748, 8.417], [2.521, 4.857, 8.527], [2.196, 5.641, 2.542], [8.719, 0.876, 2.12], [6.577, 1.825, 3.764], [4.759, 5.429, 2.15], [6.559, 2.859, 1.239], [0.894, 0.426, 6.483], [2.551, 2.353, 7.301], [1.732, 8.399, 5.855], [8.376, 8.444, 1.789], [5.736, 9.253, 8.633], [6.113, 7.083, 3.46], [4.262, 5.364, 6.803], [7.795, 9.72, 4.735], [7.348, 6.619, 8.286], [8.074, 2.543, 7.278], [6.542, 5.035, 5.551], [4.244, 4.467, 4.397], [2.896, 1.248, 4.871], [4.818, 8.015, 1.485], [9.198, 4.55, 5.114], [3.559, 2.471, 2.674], [6.257, 0.788, 6.171], [9.85, 6.243, 1.741]], "Sc": [[8.11, 2.621, 2.642], [5.295, 3.316, 2.814]], "Si": [[2.35, 8.66, 7.348], [8.637, 7.071, 0.941], [7.75, 8.361, 5.694], [8.85, 9.891, 1.155], [5.774, 6.758, 1.898], [6.461, 0.376, 4.564], [5.124, 4.44, 5.869], [6.947, 2.856, 9.936], [2.712, 1.219, 3.233], [0.58, 8.335, 9.942], [0.052, 5.449, 5.872], [4.816, 8.831, 7.346], [3.736, 5.949, 8.203], [9.243, 2.321, 8.438], [5.154, 8.054, 4.425], [1.365, 9.697, 2.206], [3.62, 5.689, 3.366], [7.84, 5.39, 4.63], [6.495, 2.004, 7.233], [8.866, 7.219, 8.047], [1.684, 3.7, 7.668], [10.132, 9.844, 7.471], [6.504, 5.853, 9.45], [1.892, 7.569, 4.504], [4.67, 9.578, 2.015], [6.272, 0.074, 9.706], [1.125, 6.774, 1.955], [2.486, 0.961, 6.425]]}}, "structure_relaxed_by_dft": {"cubic_cell_side_angstrom": 10.278, "positions_angstrom": {"N": [[7.018, 6.399, 0.757], [9.367, 7.48, 9.695], [3.592, 7.196, 4.249], [3.574, 7.607, 7.85], [8.319, 6.96, 4.973], [1.013, 8.885, 8.395], [0.264, 9.604, 0.833], [6.217, 1.637, 8.937], [3.455, 9.965, 7.09], [5.848, 8.294, 6.008], [1.225, 8.17, 3.026], [8.837, 8.697, 7.073], [5.288, 9.647, 3.672], [3.058, 10.08, 2.205]], "O": [[0.308, 3.21, 8.375], [7.79, 10.045, 10.169], [5.397, 3.068, 6.625], [9.88, 6.148, 7.291], [7.44, 4.479, 3.288], [6.711, 4.265, 9.258], [4.9, 5.976, 9.337], [1.101, 0.869, 3.023], [1.222, 4.373, 6.278], [1.611, 7.326, 0.476], [0.948, 6.282, 4.792], [5.4, 0.143, 0.822], [8.593, 2.649, 9.883], [9.549, 0.744, 8.381], [2.525, 4.852, 8.524], [2.193, 5.653, 2.55], [8.682, 0.874, 2.123], [6.551, 1.823, 3.787], [4.741, 5.445, 2.142], [6.602, 2.854, 1.249], [0.895, 0.427, 6.482], [2.555, 2.363, 7.273], [1.718, 8.393, 5.877], [8.344, 8.449, 1.8], [5.736, 9.256, 8.627], [6.096, 7.091, 3.464], [4.257, 5.38, 6.777], [7.797, 9.745, 4.726], [7.372, 6.584, 8.281], [8.051, 2.551, 7.269], [6.572, 5.057, 5.592], [4.274, 4.476, 4.377], [2.916, 1.209, 4.875], [4.815, 8.016, 1.475], [9.197, 4.539, 5.136], [3.608, 2.41, 2.683], [6.217, 0.783, 6.18], [9.843, 6.264, 1.753]], "Sc": [[8.112, 2.6, 2.711], [5.3, 3.309, 2.793]], "Si": [[2.352, 8.652, 7.364], [8.628, 7.085, 0.949], [7.793, 8.36, 5.655], [8.825, 9.887, 1.158], [5.767, 6.769, 1.902], [6.433, 0.358, 4.578], [5.146, 4.465, 5.864], [6.971, 2.842, 9.94], [2.725, 1.175, 3.252], [0.574, 8.337, 9.951], [0.056, 5.45, 5.866], [4.817, 8.831, 7.339], [3.737, 5.94, 8.189], [9.239, 2.319, 8.414], [5.149, 8.056, 4.441], [1.355, 9.705, 2.204], [3.62, 5.714, 3.379], [7.856, 5.399, 4.641], [6.48, 2.004, 7.231], [8.882, 7.216, 8.044], [1.688, 3.701, 7.647], [10.135, 9.836, 7.461], [6.512, 5.85, 9.446], [1.862, 7.581, 4.517], [4.662, 9.572, 2.009], [6.26, 0.077, 9.704], [1.118, 6.792, 1.967], [2.484, 0.956, 6.426]]}}, "run_times": ["a learned potential's quench at 7 K/ps in LAMMPS, 4 melts to a run, 4 runs (400 to 402 atoms): 4,833 to 4,953 s each on 4 vCPUs (AMD EPYC).", "a learned potential's quench of 6 small cells in LAMMPS (82 atoms): 233 s on 4 vCPUs (AMD EPYC).", "r²SCAN relaxation, 6 runs (77 to 82 atoms): 14 to 27 s each on 16 vCPUs (AMD EPYC).", "r²SCAN single point, 6 runs (77 to 82 atoms): 8 to 36 s each on 16 vCPUs (AMD EPYC, Intel Xeon).", "HSE06 single point, 6 runs (77 to 82 atoms): 22 to 97 s each on 16 vCPUs (AMD EPYC, Intel Xeon)."]}